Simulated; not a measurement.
{"material": "F-43m BP(110) on Ia-3 Y₂O₃(110)", "family": "junctions of semiconductors and insulators", "design": {"substrate": "Y2O3", "film": "BP", "fit": 1}, "method": "One abrupt interface between two stoichiometric slabs in vacuum, at 0 K, with the film strained to the substrate. Indices are on the axes of each space group's standard setting. Each crystal was relaxed beforehand in r²SCAN+rVV10 in VASP. The learned potential PET-MAD ranked its faces and endings, and with D3 chose the arrangement, and but for magnetic metals and some other magnets set the film's thinning and inner displacements and each slab's far face, which DFT holds as they are. r²SCAN+rVV10 in our DFT code (PAW, 480 eV, dipole correction) relaxed up to 6 Å on each side of the interface, and the same atoms of each slab alone, for up to three pairs of endings. The values are those of the pair with the highest work of separation less the cost of its two cuts, which is the potential's less what the bare slabs gain in DFT. Band edges are those of the unstrained bulk crystals in HSE06, plus any spin–orbit shift from r²SCAN in VASP, lined up by the atoms' potentials in each slab's middle, and followed to the interface along any field there.", "check_against_measurements": {"summary": "The valence offsets were compared with published measurements on 103 pairs, whatever face was measured, and the conduction offsets on 40, many of them derived from measured gaps. They were 0.91 and 0.93 eV off (root mean square). Half of the valence offsets were within 0.38 eV, but 19 missed by over 1 eV, and the worst by 3.9 eV. Sorted afterwards, those with a face that is said to be made neutral by a partly filled plane, or with a warning of a field, did no better than predicting no change, and those with a gap of over 6 eV were about 1.2 eV off. The work and the dipole are unchecked. About a fifth of the library was added after this comparison: most of its magnets, ordered alloys and semimetals, every crystal of over 24 atoms, and those with Pr, Nd or a noble gas.", "properties": {"valence offset": {"bar": "missed, with a mean error in a change of 0.92 eV, against a bar of 0.35 and 1.76 for predicting no change", "least_change_taken_as_resolved": "0.95 eV"}, "conduction offset": {"bar": "missed, with a mean error in a change of 0.70 eV, against a bar of 0.35 and 1.42 for predicting no change", "least_change_taken_as_resolved": "0.95 eV"}}}, "known_limit": "Our DFT code often warns that a k-mesh, which is shifted off Γ, lacks the crystal's symmetry. For 107 bulk crystals with that warning, the HSE06 gaps were within 0.1 eV of VASP's. Its effect on the slabs is untested.", "warnings": ["Only those faces of Y₂O₃ that have small cells were tried, so it may have one of lower energy.", "Nothing tests how far the two crystals would react in time, or whether this interface could be grown. Other faces, endings or oxygen contents can give very different values."], "caution": "Some of these results are doubtful; see the notes after them.", "substrate": {"formula": "Y2O3", "space_group": "Ia-3", "lattice_lengths_A": [10.585, 10.585, 10.585], "face": "(110)", "cells_in_the_ending": 1, "outer_planes_before_relaxing": "YO₃, Y₃O₂ at 0.4 Å, O at 0.6 Å, Y₃O₃ at 2.1 Å", "on_the_relaxed_bare_face": "each element's outermost atom lies at a depth of 0.0 Å for O and 0.2 Å for Y", "hse06_gap_eV": 5.68, "r2scan_rvv10_gap_without_spin_orbit_coupling_eV": 4.61, "spin_orbit_coupling_included": true, "bare_ionisation_energy_eV": 6.1, "bare_electron_affinity_eV": 0.42}, "film": {"formula": "BP", "space_group": "F-43m", "lattice_lengths_A": [4.527, 4.527, 4.527], "face": "(110)", "cells_in_the_ending": 1, "outer_planes_before_relaxing": "BP, BP at 1.6 Å", "on_the_relaxed_bare_face": "each element's outermost atom lies at a depth of 0.0 Å for P and 0.5 Å for B", "note": "The lattice lengths are the unstrained crystal's, and the bare levels the strained film's.", "hse06_gap_eV": 1.95, "r2scan_rvv10_gap_without_spin_orbit_coupling_eV": 1.38, "spin_orbit_coupling_included": false, "bare_ionisation_energy_eV": 5.71, "bare_electron_affinity_eV": 3.76}, "fit": "6 cells of BP(110) on 1 of Y₂O₃(110), with [1-10] along [1-1-1], in 79.2 Å² and 268 atoms; the film is strained by −4.5% and −4.5% in the plane and +1.7% along its normal", "values": {"valence_offset_eV": 2.81, "conduction_offset_eV": -0.92, "work_of_separation_J_per_m2": 0.97, "shortest_distance_across_A": 1.45, "interface_dipole_eV": 2.42, "alignment": "straddling (type I), with the lower conduction edge in BP and the higher valence edge in BP"}, "standard_errors": {}, "definitions": {"valence_offset_eV": "The film's valence edge less the substrate's.", "conduction_offset_eV": "The film's conduction edge less the substrate's.", "work_of_separation_J_per_m2": "The energy to part the interface into two relaxed slabs, with the film still strained.", "shortest_distance_across_A": "The shortest distance between an atom of the substrate and one of the film.", "interface_dipole_eV": "How far joining raises the film's levels against the substrate's, from where a common vacuum level puts them."}, "search": ["the learned potential PET-MAD, with D3's dispersion, relaxed 64 placings of 2 pairs of endings, and has a work of separation of 1.10 J/m² for this one", "Y₂O₃ ends, before relaxing and in one cell of its face, in YO₃, Y₃O₂ at 0.4 Å, O at 0.6 Å, Y₃O₃ at 2.1 Å", "BP ends, before relaxing and in one cell of its face, in BP, BP at 1.6 Å"], "other_endings": ["in the same DFT with Y₂O₃ ending in Y₃O₃, YO₃ at 0.4 Å, YO₃ at 1.9 Å, Y₃O₂ at 2.2 Å, which ranks 0.14 J/m² behind: valence offset +2.00 eV, conduction offset −1.73 eV, dipole +1.78 eV and work of separation 0.84 J/m², with a bare ionisation energy of 5.92 eV for Y₂O₃ and B–O nearest across (its joined cell's furthest atom, of O, moved 1.26 Å; less sure, for states deep in a bare slab's gap and a rearranged joined cell)"], "bonding": "shortest distance across 1.45 Å (B–O, the film's atom first); contacts within 1.17 times their covalent radii and 0.7 Å of both atoms' shortest: B–O 1.3 per nm² at 1.45 Å, P–O 1.3 per nm² at 1.59 Å, B–Y 3.8 per nm² at 2.73–3.13 Å, P–Y 8.8 per nm² at 2.81–3.46 Å", "structure": {"cell_A": [[9.167, 0.0, 0.0], [-3.056, 8.643, 0.0], [0.0, 0.0, 53.76]], "symbols": "Y O O O Y Y O O O Y O Y O O Y Y O O Y O Y O O O Y Y O O O Y O Y O O Y Y O O Y O Y O O O Y Y O O O Y O Y O O Y Y O O Y O Y O O O Y Y O O O Y O Y O O Y Y O O Y O Y O O O Y Y O O O Y O Y O O Y Y O O Y O B P B P B P B P B P B P B P B P B P B P B P B P B P B P B P B P B P B P B P B P B P B P B P B P B P B P B P B P B P B P B P B P B P B P B P B P B P B P B P B P B P B P B P B P B P B P B P B P B P B P B P B P B P B P B P B P B P B P B P B P B P B P B P B P B P B P B P B P B P B P B P B P B P B P B P B P B P B P B P B P B P B P B P B P", "substrate_atoms": 100, "positions_from_the_learned_potential_A": [[1.74, 5.12, 6.58], [5.42, 8.01, 6.54], [5.15, 0.82, 6.53], [3.93, 5.14, 6.62], [4.38, 2.93, 6.78], [-1.75, 7.26, 6.79], [6.49, 3.27, 6.93], [2.05, 3.07, 6.86], [-0.43, 5.52, 6.74], [7.31, 1.18, 6.95], [-0.76, 8.55, 8.16], [4.39, 6.61, 8.16], [2.04, 6.4, 8.29], [-0.49, 2.27, 8.44], [-1.5, 4.28, 8.41], [1.5, 8.62, 8.47], [6.6, 6.33, 8.56], [4.02, 2.17, 8.8], [1.69, 2.01, 8.76], [6.79, 0.09, 8.81], [-1.33, 7.4, 10.17], [6.59, 3.25, 10.22], [4.07, 5.61, 10.2], [-0.47, 5.26, 10.3], [1.73, 5.68, 10.4], [7.82, 1.37, 10.38], [2.05, 3.47, 10.47], [0.84, 7.84, 10.54], [0.85, 0.79, 10.56], [4.4, 3.39, 10.62], [3.92, 8.64, 11.93], [7.44, 4.46, 12.01], [-2.33, 6.71, 12.01], [3.78, 1.84, 12.17], [4.58, 6.48, 12.25], [1.53, 2.16, 12.25], [-0.73, 2.48, 12.33], [2.33, 6.25, 12.49], [1.73, 8.5, 12.5], [5.25, 4.33, 12.57], [7.84, 0.94, 13.88], [2.19, 3.52, 13.96], [-0.86, 5.12, 13.97], [0.99, 0.85, 14.04], [-1.73, 7.28, 14.12], [4.38, 2.96, 14.12], [0.47, 7.7, 14.21], [5.12, 7.38, 14.28], [5.64, 1.08, 14.29], [1.33, 5.54, 14.37], [5.38, 4.23, 15.68], [1.33, 2.3, 15.75], [8.17, 2.12, 15.76], [2.58, 6.62, 15.91], [4.58, 0.0, 15.99], [-1.53, 4.32, 15.99], [3.53, 2.02, 16.08], [-2.06, 6.52, 16.23], [4.78, 6.34, 16.24], [0.73, 4.41, 16.31], [4.78, 3.1, 17.62], [0.47, 7.56, 17.7], [0.99, 1.27, 17.71], [5.64, 0.94, 17.78], [7.84, 1.36, 17.87], [1.73, 5.68, 17.87], [5.12, 7.79, 17.95], [6.97, 3.52, 18.02], [3.92, 5.13, 18.03], [-1.73, 7.7, 18.11], [0.88, 4.28, 19.43], [4.38, 0.13, 19.49], [3.82, 2.41, 19.57], [6.81, 6.17, 19.67], [1.56, 2.13, 19.75], [4.57, 6.48, 19.73], [2.34, 6.81, 19.81], [8.45, 1.91, 19.98], [-1.31, 4.21, 19.93], [-0.86, 8.64, 20.0], [1.76, 5.26, 21.37], [5.11, 7.82, 21.58], [5.26, 0.84, 21.51], [4.08, 5.13, 21.5], [4.42, 2.97, 21.66], [-1.78, 7.28, 21.63], [6.62, 3.4, 21.67], [2.16, 3.04, 21.88], [-0.43, 5.44, 21.72], [7.47, 1.26, 21.82], [2.32, 0.13, 22.83], [4.39, 6.5, 23.23], [2.15, 6.58, 23.02], [-0.43, 2.3, 23.2], [-1.43, 4.36, 23.33], [1.37, 8.54, 23.31], [6.5, 6.1, 23.28], [4.36, 2.07, 24.17], [1.6, 1.92, 23.67], [6.53, 0.06, 24.33], [6.29, 0.74, 46.7], [7.82, 1.68, 47.23], [7.82, 2.62, 45.42], [3.24, 8.05, 45.38], [6.3, 0.45, 43.74], [7.82, 1.57, 43.76], [7.82, 2.61, 42.13], [3.24, 8.04, 42.13], [6.29, 0.45, 40.5], [7.82, 1.56, 40.5], [7.82, 2.61, 38.87], [3.24, 8.04, 38.87], [6.29, 0.45, 37.24], [7.82, 1.56, 37.24], [7.82, 2.61, 35.61], [3.24, 8.04, 35.61], [6.29, 0.45, 33.98], [7.82, 1.56, 33.98], [7.82, 2.61, 32.36], [3.24, 8.04, 32.36], [6.3, 0.46, 30.72], [7.83, 1.56, 30.74], [7.83, 2.6, 29.12], [3.24, 8.06, 29.09], [6.26, 0.46, 27.41], [7.82, 1.54, 27.47], [7.77, 2.87, 26.16], [3.34, 7.98, 25.74], [3.24, 5.06, 46.7], [4.76, 6.01, 47.23], [4.77, 6.94, 45.42], [3.24, 3.73, 45.38], [3.24, 4.77, 43.74], [4.77, 5.89, 43.76], [4.77, 6.93, 42.13], [3.24, 3.72, 42.13], [3.24, 4.77, 40.5], [4.77, 5.88, 40.5], [4.77, 6.93, 38.87], [3.24, 3.72, 38.87], [3.24, 4.77, 37.24], [4.77, 5.88, 37.24], [4.77, 6.93, 35.61], [3.24, 3.72, 35.61], [3.24, 4.77, 33.98], [4.77, 5.88, 33.98], [4.77, 6.93, 32.36], [3.24, 3.72, 32.36], [3.25, 4.77, 30.73], [4.77, 5.89, 30.74], [4.78, 6.94, 29.13], [3.26, 3.72, 29.09], [3.26, 4.79, 27.47], [4.8, 5.88, 27.51], [4.89, 7.13, 26.14], [3.21, 3.98, 25.67], [3.24, 0.74, 46.7], [4.76, 1.68, 47.23], [4.77, 2.62, 45.42], [0.18, 8.05, 45.38], [3.24, 0.45, 43.74], [4.77, 1.57, 43.76], [4.77, 2.61, 42.13], [0.18, 8.04, 42.13], [3.24, 0.45, 40.5], [4.77, 1.56, 40.5], [4.77, 2.61, 38.87], [0.18, 8.04, 38.87], [3.24, 0.45, 37.24], [4.77, 1.56, 37.24], [4.77, 2.61, 35.61], [0.18, 8.04, 35.61], [3.24, 0.45, 33.98], [4.77, 1.56, 33.98], [4.77, 2.61, 32.36], [0.18, 8.04, 32.36], [3.24, 0.45, 30.73], [4.77, 1.57, 30.7], [4.77, 2.6, 29.03], [0.18, 8.06, 29.11], [3.24, 0.49, 27.49], [4.74, 1.61, 27.3], [4.61, 2.64, 25.48], [0.19, 8.09, 25.78], [0.18, 5.06, 46.7], [1.71, 6.01, 47.23], [1.71, 6.94, 45.42], [0.18, 3.73, 45.38], [0.18, 4.77, 43.74], [1.71, 5.89, 43.76], [1.71, 6.93, 42.13], [0.18, 3.72, 42.13], [0.18, 4.77, 40.5], [1.71, 5.88, 40.5], [1.71, 6.93, 38.87], [0.18, 3.72, 38.87], [0.18, 4.77, 37.24], [1.71, 5.88, 37.24], [1.71, 6.93, 35.61], [0.18, 3.72, 35.61], [0.18, 4.77, 33.98], [1.71, 5.88, 33.98], [1.71, 6.93, 32.36], [0.18, 3.72, 32.36], [0.18, 4.77, 30.74], [1.72, 5.88, 30.74], [1.71, 6.95, 29.15], [0.19, 3.72, 29.11], [0.2, 4.8, 27.5], [1.74, 5.9, 27.53], [1.74, 7.15, 26.15], [0.14, 3.86, 25.74], [0.18, 0.74, 46.7], [1.71, 1.68, 47.23], [1.71, 2.62, 45.42], [6.29, 8.05, 45.38], [0.18, 0.45, 43.74], [1.71, 1.57, 43.76], [1.71, 2.61, 42.13], [6.3, 8.04, 42.13], [0.18, 0.45, 40.5], [1.71, 1.56, 40.5], [1.71, 2.61, 38.87], [6.3, 8.04, 38.87], [0.18, 0.45, 37.24], [1.71, 1.56, 37.24], [1.71, 2.61, 35.61], [6.3, 8.04, 35.61], [0.18, 0.45, 33.98], [1.71, 1.56, 33.98], [1.71, 2.61, 32.36], [6.3, 8.04, 32.36], [0.19, 0.46, 30.73], [1.72, 1.57, 30.74], [1.72, 2.62, 29.14], [6.3, 8.06, 29.1], [0.2, 0.46, 27.44], [1.72, 1.61, 27.48], [1.72, 2.97, 26.17], [-2.8, 8.14, 25.62], [6.29, 5.06, 46.7], [-1.35, 6.01, 47.23], [-1.34, 6.94, 45.42], [6.29, 3.73, 45.38], [6.3, 4.77, 43.74], [-1.34, 5.89, 43.76], [-1.34, 6.93, 42.13], [6.3, 3.72, 42.13], [6.29, 4.77, 40.5], [-1.34, 5.88, 40.5], [-1.34, 6.93, 38.87], [6.3, 3.72, 38.87], [6.29, 4.77, 37.24], [-1.34, 5.88, 37.24], [-1.34, 6.93, 35.61], [6.3, 3.72, 35.61], [6.29, 4.77, 33.98], [-1.34, 5.88, 33.98], [-1.34, 6.93, 32.36], [6.3, 3.72, 32.36], [6.29, 4.76, 30.72], [-1.35, 5.88, 30.74], [-1.35, 6.93, 29.13], [6.3, 3.7, 29.09], [6.3, 4.72, 27.44], [-1.35, 5.86, 27.51], [-1.34, 7.14, 26.17], [6.23, 3.76, 25.67]], "relaxed_positions_A": [[1.74, 5.12, 6.58], [5.42, 8.01, 6.54], [5.15, 0.82, 6.53], [3.93, 5.14, 6.62], [4.38, 2.93, 6.78], [-1.75, 7.26, 6.79], [6.49, 3.27, 6.93], [2.05, 3.07, 6.86], [-0.43, 5.52, 6.74], [7.31, 1.18, 6.95], [-0.76, 8.55, 8.16], [4.39, 6.61, 8.16], [2.04, 6.4, 8.29], [-0.49, 2.27, 8.44], [-1.5, 4.28, 8.41], [1.5, 8.62, 8.47], [6.6, 6.33, 8.56], [4.02, 2.17, 8.8], [1.69, 2.01, 8.76], [6.79, 0.09, 8.81], [-1.33, 7.4, 10.17], [6.59, 3.25, 10.22], [4.07, 5.61, 10.2], [-0.47, 5.26, 10.3], [1.73, 5.68, 10.4], [7.82, 1.37, 10.38], [2.05, 3.47, 10.47], [0.84, 7.84, 10.54], [0.85, 0.79, 10.56], [4.4, 3.39, 10.62], [3.92, 8.64, 11.93], [7.44, 4.46, 12.01], [-2.33, 6.71, 12.01], [3.78, 1.84, 12.17], [4.58, 6.48, 12.25], [1.53, 2.16, 12.25], [-0.73, 2.48, 12.33], [2.33, 6.25, 12.49], [1.73, 8.5, 12.5], [5.25, 4.33, 12.57], [7.84, 0.94, 13.88], [2.19, 3.52, 13.96], [-0.86, 5.12, 13.97], [0.99, 0.85, 14.04], [-1.73, 7.28, 14.12], [4.38, 2.96, 14.12], [0.47, 7.7, 14.21], [5.12, 7.38, 14.28], [5.64, 1.08, 14.29], [1.33, 5.54, 14.37], [5.38, 4.23, 15.68], [1.33, 2.3, 15.75], [8.17, 2.12, 15.76], [2.58, 6.62, 15.91], [4.58, 0.0, 15.99], [-1.53, 4.32, 15.99], [3.53, 2.02, 16.08], [-2.06, 6.52, 16.23], [4.78, 6.34, 16.24], [0.73, 4.41, 16.31], [4.78, 3.1, 17.62], [0.47, 7.56, 17.7], [0.99, 1.27, 17.71], [5.64, 0.94, 17.78], [7.84, 1.36, 17.87], [1.73, 5.68, 17.87], [5.12, 7.79, 17.95], [6.97, 3.52, 18.02], [3.92, 5.13, 18.03], [-1.73, 7.7, 18.11], [0.9, 4.27, 19.41], [4.39, 0.13, 19.5], [3.82, 2.41, 19.56], [6.82, 6.17, 19.65], [1.56, 2.13, 19.77], [4.58, 6.48, 19.74], [2.34, 6.81, 19.79], [8.45, 1.91, 19.98], [-1.3, 4.2, 19.94], [-0.85, 8.64, 19.97], [1.79, 5.26, 21.37], [5.14, 7.84, 21.55], [5.27, 0.84, 21.51], [4.1, 5.12, 21.48], [4.43, 2.97, 21.67], [-1.76, 7.28, 21.62], [6.63, 3.39, 21.67], [2.17, 3.03, 21.87], [-0.4, 5.44, 21.7], [7.48, 1.26, 21.84], [2.35, 0.16, 22.77], [4.43, 6.51, 23.25], [2.19, 6.61, 22.99], [-0.39, 2.3, 23.19], [-1.41, 4.37, 23.32], [1.39, 8.55, 23.33], [6.53, 6.1, 23.22], [4.32, 2.11, 24.14], [1.64, 1.91, 23.68], [6.5, 0.13, 24.38], [6.25, 0.72, 46.7], [7.78, 1.66, 47.23], [7.78, 2.59, 45.42], [3.2, 8.03, 45.38], [6.25, 0.43, 43.74], [7.78, 1.55, 43.76], [7.78, 2.59, 42.12], [3.2, 8.02, 42.12], [6.25, 0.43, 40.5], [7.78, 1.54, 40.5], [7.78, 2.59, 38.87], [3.2, 8.02, 38.87], [6.25, 0.43, 37.24], [7.78, 1.54, 37.24], [7.78, 2.59, 35.61], [3.2, 8.02, 35.61], [6.25, 0.43, 33.98], [7.78, 1.54, 33.98], [7.78, 2.59, 32.36], [3.2, 8.02, 32.36], [6.25, 0.43, 30.72], [7.78, 1.54, 30.73], [7.77, 2.57, 29.11], [3.19, 8.03, 29.07], [6.19, 0.43, 27.41], [7.77, 1.49, 27.46], [7.73, 2.84, 26.17], [3.31, 7.96, 25.74], [3.2, 5.04, 46.7], [4.72, 5.98, 47.23], [4.73, 6.92, 45.42], [3.2, 3.71, 45.38], [3.2, 4.75, 43.74], [4.73, 5.87, 43.76], [4.73, 6.91, 42.12], [3.2, 3.7, 42.12], [3.2, 4.75, 40.5], [4.73, 5.86, 40.5], [4.73, 6.91, 38.87], [3.2, 3.7, 38.87], [3.2, 4.75, 37.24], [4.73, 5.86, 37.24], [4.73, 6.91, 35.61], [3.2, 3.7, 35.61], [3.2, 4.75, 33.98], [4.73, 5.86, 33.98], [4.73, 6.91, 32.36], [3.2, 3.7, 32.36], [3.2, 4.75, 30.73], [4.72, 5.87, 30.72], [4.72, 6.9, 29.09], [3.2, 3.71, 29.09], [3.18, 4.78, 27.48], [4.74, 5.86, 27.44], [4.8, 6.94, 25.92], [3.15, 3.98, 25.65], [3.2, 0.72, 46.7], [4.72, 1.66, 47.23], [4.73, 2.59, 45.42], [0.14, 8.03, 45.38], [3.2, 0.43, 43.74], [4.73, 1.55, 43.76], [4.73, 2.59, 42.12], [0.14, 8.02, 42.12], [3.2, 0.43, 40.5], [4.73, 1.54, 40.5], [4.73, 2.59, 38.87], [0.14, 8.02, 38.87], [3.2, 0.43, 37.24], [4.73, 1.54, 37.24], [4.73, 2.59, 35.61], [0.14, 8.02, 35.61], [3.2, 0.43, 33.98], [4.73, 1.54, 33.98], [4.73, 2.59, 32.36], [0.14, 8.02, 32.36], [3.19, 0.44, 30.74], [4.72, 1.55, 30.69], [4.71, 2.59, 29.03], [0.13, 8.04, 29.11], [3.2, 0.47, 27.51], [4.69, 1.6, 27.3], [4.58, 2.66, 25.46], [0.1, 8.13, 25.78], [0.14, 5.04, 46.7], [1.67, 5.98, 47.23], [1.67, 6.92, 45.42], [0.14, 3.71, 45.38], [0.14, 4.75, 43.74], [1.67, 5.87, 43.76], [1.67, 6.91, 42.12], [0.14, 3.7, 42.12], [0.14, 4.75, 40.5], [1.67, 5.86, 40.5], [1.67, 6.91, 38.87], [0.14, 3.7, 38.87], [0.14, 4.75, 37.24], [1.67, 5.86, 37.24], [1.67, 6.91, 35.61], [0.14, 3.7, 35.61], [0.14, 4.75, 33.98], [1.67, 5.86, 33.98], [1.67, 6.91, 32.36], [0.14, 3.7, 32.36], [0.13, 4.75, 30.74], [1.67, 5.86, 30.74], [1.66, 6.94, 29.16], [0.13, 3.71, 29.11], [0.15, 4.81, 27.53], [1.68, 5.92, 27.53], [1.67, 7.18, 26.12], [0.1, 3.86, 25.77], [0.14, 0.72, 46.7], [1.67, 1.66, 47.23], [1.67, 2.59, 45.42], [6.25, 8.03, 45.38], [0.14, 0.43, 43.74], [1.67, 1.55, 43.76], [1.67, 2.59, 42.12], [6.25, 8.02, 42.12], [0.14, 0.43, 40.5], [1.67, 1.54, 40.5], [1.67, 2.59, 38.87], [6.25, 8.02, 38.87], [0.14, 0.43, 37.24], [1.67, 1.54, 37.24], [1.67, 2.59, 35.61], [6.25, 8.02, 35.61], [0.14, 0.43, 33.98], [1.67, 1.54, 33.98], [1.67, 2.59, 32.36], [6.25, 8.02, 32.36], [0.13, 0.42, 30.72], [1.66, 1.54, 30.74], [1.66, 2.6, 29.15], [6.25, 8.02, 29.08], [0.17, 0.4, 27.42], [1.66, 1.57, 27.5], [1.68, 2.97, 26.24], [-2.9, 8.09, 25.61], [6.25, 5.04, 46.7], [-1.39, 5.98, 47.23], [-1.39, 6.92, 45.42], [6.25, 3.71, 45.38], [6.25, 4.75, 43.74], [-1.38, 5.87, 43.76], [-1.39, 6.91, 42.12], [6.25, 3.7, 42.12], [6.25, 4.75, 40.5], [-1.38, 5.86, 40.5], [-1.39, 6.91, 38.87], [6.25, 3.7, 38.87], [6.25, 4.75, 37.24], [-1.38, 5.86, 37.24], [-1.39, 6.91, 35.61], [6.25, 3.7, 35.61], [6.25, 4.75, 33.98], [-1.38, 5.86, 33.98], [-1.39, 6.91, 32.36], [6.25, 3.7, 32.36], [6.24, 4.74, 30.72], [-1.4, 5.86, 30.74], [-1.4, 6.91, 29.14], [6.24, 3.68, 29.07], [6.25, 4.71, 27.43], [-1.42, 5.86, 27.5], [-1.42, 7.14, 26.15], [6.2, 3.76, 25.66]], "largest_force_eV_per_A": 0.06}, "notes_on_the_results": {"warnings": ["In the slab of BP, the elements' potentials have shifted from the bulk's by amounts that differ by 0.27 eV, and their mean places its edges.", "Alone, the slab of BP has states deep in its gap, as a face that isn't fully reconstructed does. Its bare levels, the dipole and the work may therefore be far from a real surface's, and so may the line-up where the crystals hardly bond."]}, "run_times": ["structure search with the learned potential PET-MAD and D3 (268 atoms): 1,241 s on 16 vCPUs (AMD EPYC).", "r²SCAN+rVV10 potentials and edges of a bulk crystal in our DFT code, 2 runs (2 to 40 atoms): 6 to 9 s each on 16 vCPUs (AMD EPYC, Intel Xeon).", "HSE06 band edges of a bulk crystal in our DFT code (40 atoms): 12 s on 60 vCPUs (AMD EPYC).", "HSE06 band edges of a bulk crystal in our DFT code (2 atoms): 7 s on 16 vCPUs (Intel Xeon).", "r²SCAN+rVV10 relaxation of a slab in our DFT code, 5 runs (100 to 268 atoms): 62 to 884 s each on 16 vCPUs (AMD EPYC, Intel Xeon).", "r²SCAN+rVV10 single point of a slab in our DFT code, 2 runs (268 atoms): 305 to 457 s each on 60 vCPUs (Intel Xeon).", "r²SCAN+rVV10 single point of a slab in our DFT code, 3 runs (100 to 168 atoms): 91 to 112 s each on 16 vCPUs (AMD EPYC)."]}